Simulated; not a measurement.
{"formula": "La6MnSn2S14", "space_group": "P3", "property": "surface energy and band edges", "of": {"face": "(0 1 -1 1)", "terminations": ["S, with S at 0.28 Å and LaS at 1.22 Å beneath it as cut", "S, with La at 0.62 Å beneath it as cut"]}, "method": {"name": "r²SCAN on a slab", "program": "dft"}, "notes": ["The cut isn't flat, but goes round some atoms.", "The cut breaks 12.5 La–S (2.85 to 3.44 Å) and 0.9 Sn–S (2.35 Å) bonds per nm², for the two new faces together.", "The slab's two sides differ, so its energy and stress are their means, and any pair of numbers is in the order of the terminations.", "The slab is bare and stoichiometric. A learned potential (PET-OMat) chose its cut.", "The values leave out spin–orbit coupling.", "The remaining notes are on the crystal's structure and ground state.", "r²SCAN can choose the wrong magnetic order, or give one to a crystal that really has none."], "caution": "Some of these results are doubtful; see the notes after them.", "values": {"mean_surface_energy_J_per_m2": null, "ionisation_energy_eV": null, "electron_affinity_eV": null}, "structure": {"cell": {"a": 10.364, "c": 6.05}, "sites": [["La", "3d", 0.1338, 0.3559, 0], ["La", "3d", 0.3573, 0.2248, 0.4958], ["Mn", "1a", 0, 0, 0.7218], ["Sn", "1b", "1/3", "2/3", 0.578], ["Sn", "1c", "2/3", "1/3", 0.0703], ["S", "1b", "1/3", "2/3", 0.189], ["S", "1c", "2/3", "1/3", 0.6821], ["S", "3d", 0.0921, 0.2451, 0.4837], ["S", "3d", 0.092, 0.5755, 0.7423], ["S", "3d", 0.2443, 0.15, 0.9537], ["S", "3d", 0.5145, 0.0924, 0.236]], "relaxed_in": "r²SCAN", "starting_structure": "a guess, made by putting other elements into another crystal's structure, and relaxing or resizing it with learned potentials", "slab": {"atoms": 92, "thickness_A": 20.1, "surface_cell": {"a": 10.36, "b": 12.0, "gamma": 64.4}}}, "ground_state": {"method": "r²SCAN", "program": "dft", "energy_above_hull_meV_per_atom": 0, "magnetic_order": "ferromagnetic", "kind_of_order_is_decided_in_this_method": false}, "notes_on_the_results": {"notes": ["As cut, the slab has an electric field inside, from a polar cut or from charge that passes between its sides, and it wasn't relaxed. Another termination of this face needn't have one. Such a field tilts a slab's levels, and makes its energy depend on its thickness. So its figures are unreliable, and none is given as a value.", "The remaining notes are on the crystal's structure and ground state.", "The magnetic order is undecided, since the lowest states are too close to rank with confidence.", "The gap depends on the order: in r²SCAN and on the same k-points, another state, with opposed spins and no net moment, has a gap that is 0.14 eV wider.", "Without a U, the gap in r²SCAN of a compound with moments on an open d shell can be several times too narrow."], "on_the_method": {"known_error": "None applies, since it gives no value."}}, "run_times": {"this_property": ["The learned potential PET-OMat, first guess at the structure, which DFT may not use (23 atoms): 7 s on 4 vCPUs (AMD EPYC).", "The learned potential PET-OMat, screening and relaxations of candidate slabs, 5 runs: from 65 s (at most 96 atoms, 1 face) to 4.1 min (at most 96 atoms, 12 faces) on 16 vCPUs, summing to 11 min.", "r²SCAN single point, 20 runs (spin-polarised): from 23 s (23 atoms, 54 k-points) to 7.2 min (138 atoms, 4 k-points, cell with vacuum) on 16 vCPUs (AMD EPYC), summing to 50 min.", "r²SCAN single point, 4 runs (23 atoms, spin-polarised): from 26 s (16 k-points) to 61 s (24 k-points) on 4 vCPUs (AMD EPYC), summing to 3.1 min.", "r²SCAN single point, 8 runs (spin-polarised): from 4.7 min (46 atoms, 240 k-points) to 33 min (138 atoms, 30 k-points, cell with vacuum) on 32 vCPUs, summing to 1.9 h.", "r²SCAN relaxation in a fixed cell, 6 runs (spin-polarised, cell with vacuum): from 65 s (46 atoms, 6 k-points, 6 steps) to 4.9 min (92 atoms, 2 k-points, 11 steps) on 16 vCPUs (AMD EPYC), summing to 17 min.", "r²SCAN relaxation in a fixed cell (92 atoms, 12 k-points, spin-polarised, cell with vacuum, 6 steps): 7.0 min on 32 vCPUs (AMD EPYC).", "r²SCAN single point with band energies (69 atoms, 8 k-points, bands at 17 k-points, spin-polarised, cell with vacuum): 3.5 min on 16 vCPUs (AMD EPYC).", "r²SCAN single point with band energies (23 atoms, 16 k-points, bands at 1 k-point, spin-polarised): 27 s on 4 vCPUs (AMD EPYC).", "HSE06 single point with band energies (23 atoms, 16 k-points, bands at 2 k-points, spin-polarised): 2.6 min on 16 vCPUs (AMD EPYC).", "HSE06 single point, 2 runs (46 atoms, 4 k-points, spin-polarised, cell with vacuum): 2.3 to 4.9 min each on 16 vCPUs (AMD EPYC).", "r²SCAN relaxation in a fixed cell, unfinished (138 atoms, 12 k-points, spin-polarised, cell with vacuum): 12 h on 32 vCPUs (AMD EPYC).", "Together these used 462 vCPU-hours.", "These runs were for 7 cuts of its faces together."]}}